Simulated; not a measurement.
{"series": "Adsorption of Hf(NEtMe)4 on bixbyite Y₂O₃(111)", "what_changes": "how the surface is ended", "about": "These values are gathered from the members' own records, and the series may have further members that aren't given here. A pair of members is compared in the methods that have both. The methods disagree on it if two put it in opposite orders, each by more than any stated margin, and it's otherwise too close to tell if one is within that margin. Signs are counted likewise. A percentage is null where the mean size is within the margin. Agreement between methods doesn't show that they're right.", "quantities": [{"quantity": "adsorption energy, in eV", "methods_and_checks": ["Plane-wave PAW DFT, with one adsorbate in a periodic slab's cell. A learned potential proposed the poses, r²SCAN+rVV10 relaxed the best, and the other functionals took its lowest structure, which they relaxed again on metals and left as it was elsewhere, so another form may be lower in them. Each value is for the lowest structure found in which the adsorbate stays whole, counted from the clean slab and the free adsorbate, and is negative for binding. A member that reacted in every start, or in effect in its lowest structure, is missing. Reactions weren't searched for and no barrier was calculated, so a member with no remark on a lower product may be only metastable too. Members can also differ in their cell, as each one's coverage shows, and unlike surfaces in their slab's thickness and in how fully they're ended."], "members": [{"member": "bare bixbyite Y₂O₃(111)", "note": "0.5 per nm²; Hf bonded to the surface's O at 2.12 Å; its class is unchecked against measurements", "r²SCAN+rVV10": -3.28, "rev-vdW-DF2": -2.72, "RPBE-D3": -2.74, "HSE06-D3": -3.6, "ωB97M-V": -3.52}, {"member": "fluorinated bixbyite Y₂O₃(111), with 3.1 bridging F per nm²", "note": "0.5 per nm²; Hf bonded to the surface's O at 2.14 Å; its class is unchecked against measurements", "r²SCAN+rVV10": -2.38, "rev-vdW-DF2": -1.82, "RPBE-D3": -1.79, "HSE06-D3": -2.64, "ωB97M-V": -2.56}, {"member": "hydroxylated bixbyite Y₂O₃(111), with 3.1 bridging OH per nm²", "note": "0.5 per nm²; Hf bonded to the surface's O at 2.12 Å, hydrogen-bonded, with 1 Y–O bond of the slab opened; the search also met a lower product of a reaction, at -2.33 eV in r²SCAN+rVV10; its class is unchecked against measurements", "r²SCAN+rVV10": -2.23, "rev-vdW-DF2": -1.65, "RPBE-D3": -1.73, "HSE06-D3": -2.53, "ωB97M-V": -2.37}], "agreement": {"margin": 0.05, "all methods": {"on_each_member's_sign": {"agree": 3, "disagree": 0}, "on_each_pair's_order": {"agree": 3, "disagree": 0}}, "rev-vdW-DF2 against r²SCAN+rVV10": {"on_each_member's_sign": {"agree": 3, "disagree": 0}, "on_each_pair's_order": {"agree": 3, "disagree": 0}, "mean_difference": 0.567, "mean_absolute_difference_as_percent_of_the_mean_size": 21.5, "mean_absolute_difference_in_changes_between_members_as_percent_of_their_mean_size": 1.9}, "RPBE-D3 against r²SCAN+rVV10": {"on_each_member's_sign": {"agree": 3, "disagree": 0}, "on_each_pair's_order": {"agree": 3, "disagree": 0}, "mean_difference": 0.543, "mean_absolute_difference_as_percent_of_the_mean_size": 20.7, "mean_absolute_difference_in_changes_between_members_as_percent_of_their_mean_size": 8.6}, "HSE06-D3 against r²SCAN+rVV10": {"on_each_member's_sign": {"agree": 3, "disagree": 0}, "on_each_pair's_order": {"agree": 3, "disagree": 0}, "mean_difference": -0.293, "mean_absolute_difference_as_percent_of_the_mean_size": 11.2, "mean_absolute_difference_in_changes_between_members_as_percent_of_their_mean_size": 5.7}, "ωB97M-V against r²SCAN+rVV10": {"on_each_member's_sign": {"agree": 3, "disagree": 0}, "on_each_pair's_order": {"agree": 3, "disagree": 0}, "mean_difference": -0.187, "mean_absolute_difference_as_percent_of_the_mean_size": 7.1, "mean_absolute_difference_in_changes_between_members_as_percent_of_their_mean_size": 9.5}}}]}